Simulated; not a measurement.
{"formula": "Y3Mg2Pd3In", "space_group": "Amm2", "property": "Bader charges", "method": {"name": "r²SCAN, with Bader's analysis of the density", "program": "our DFT code", "known_error": "In our tests on over 100 crystals, our DFT code's and VASP's mean charges of an element differed by 0.01 e in the median, and by about 0.3 e at most, in perchlorates, where our DFT code's match a calculation with all the electrons."}, "notes": ["Sites are numbered by element in the order of the structure's list, and are given only where an element's atoms differ by 0.05 e or more.", "A Bader charge is not an oxidation state: in a salt it's usually smaller, and in an alloy it also counts how the atoms share the space.", "Our own script averages the atoms' charges, and gives any maximum of the density on a bond between two like atoms of a non-metal or metalloid to those atoms.", "Electrons between the atoms, as in an electride, count as an atom's unless the density has a maximum there."], "values": {"mean_charges_e": {"Y": 1.63, "Mg": 1.36, "Pd": -2.37, "In": -0.49}, "charges_of_unlike_sites_e": {"Pd1": -2.5, "Pd2": -2.3}, "mean_basin_volumes_Å3": {"Y": 16.9, "Mg": 8.0, "Pd": 34.4, "In": 25.5}}, "structure": {"cell": {"a": 3.989, "b": 13.007, "c": 7.531}, "sites": [["Y", "2a", 0, 0, 0], ["Y", "4d", 0, 0.2022, 0.3715], ["Mg", "4e", 0.5, 0.123, 0.7033], ["Pd", "2a", 0, 0, 0.5942], ["Pd", "4e", 0.5, 0.1677, 0.0777], ["In", "2b", 0.5, 0, 0.3356]], "relaxed_in": "r²SCAN", "starting_structure": "a guess, made by putting other elements into another crystal's structure, and relaxing or resizing it with learned potentials"}, "ground_state": {"method": "r²SCAN", "program": "our DFT code", "energy_above_hull_meV_per_atom": 0, "magnetic_order": "none"}, "run_times": {"this_property": ["Our DFT code, r²SCAN single point with Bader charges (9 atoms, 480 k-points): 51 s on 4 vCPUs (AMD EPYC)."]}}